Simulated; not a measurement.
{"material": "Fddd Sc₂Te₃(001) on Fm-3m PbS(110)", "family": "junctions of semiconductors and insulators", "design": {"substrate": "PbS", "film": "Sc2Te3", "fit": 1}, "method": "One abrupt interface between two stoichiometric slabs in vacuum, at 0 K, with the film strained to the substrate. Indices are on the axes of each space group's standard setting. Each crystal was relaxed beforehand in r²SCAN+rVV10 in VASP. The learned potential PET-MAD ranked its faces and endings, and with D3 chose the arrangement, and but for magnetic metals and some other magnets set the film's thinning and inner displacements and each slab's far face, which DFT holds as they are. r²SCAN+rVV10 in our DFT code (PAW, 480 eV, dipole correction) relaxed up to 6 Å on each side of the interface, and the same atoms of each slab alone, for up to three pairs of endings. The values are those of the pair with the highest work of separation less the cost of its two cuts, which is the potential's less what the bare slabs gain in DFT. Band edges are those of the unstrained bulk crystals in HSE06, plus any spin–orbit shift, lined up by the atoms' potentials in each slab's middle, and followed to the interface along any field there. The spin–orbit shifts of PbS and Sc₂Te₃ are HSE06's own, on that build. They're how far the whole zone's edges move, against the mean potential, when the coupling is turned on.", "check_against_measurements": {"summary": "The valence offsets were compared with published measurements on 103 pairs, whatever face was measured, and the conduction offsets on 40, many of them derived from measured gaps. They were 0.91 and 0.93 eV off (root mean square). Half of the valence offsets were within 0.38 eV, but 19 missed by over 1 eV, and the worst by 3.9 eV. Sorted afterwards, those with a face that is said to be made neutral by a partly filled plane, or with a warning of a field, did no better than predicting no change, and those with a gap of over 6 eV were about 1.2 eV off. The work and the dipole are unchecked. About a fifth of the library was added after this comparison: most of its magnets, ordered alloys and semimetals, every crystal of over 24 atoms, and those with Pr, Nd or a noble gas.", "properties": {"valence offset": {"bar": "missed, with a mean error in a change of 0.92 eV, against a bar of 0.35 and 1.76 for predicting no change", "least_change_taken_as_resolved": "0.95 eV"}, "conduction offset": {"bar": "missed, with a mean error in a change of 0.70 eV, against a bar of 0.35 and 1.42 for predicting no change", "least_change_taken_as_resolved": "0.95 eV"}}}, "known_limit": "Our DFT code often warns that a k-mesh, which is shifted off Γ, lacks the crystal's symmetry. For 107 bulk crystals with that warning, the HSE06 gaps were within 0.1 eV of VASP's. Its effect on the slabs is untested.", "warnings": ["Nothing tests how far the two crystals would react in time, or whether this interface could be grown. Other faces, endings or oxygen contents can give very different values."], "caution": "Some of these results are doubtful; see the notes after them.", "substrate": {"formula": "PbS", "space_group": "Fm-3m", "lattice_lengths_A": [5.944, 5.944, 5.944], "face": "(110)", "cells_in_the_ending": 1, "outer_planes_before_relaxing": "PbS, PbS at 2.1 Å", "on_the_relaxed_bare_face": "each element's outermost atom lies at a depth of 0.0 Å for Pb and 0.1 Å for S", "hse06_gap_eV": 0.3, "r2scan_rvv10_gap_without_spin_orbit_coupling_eV": 0.59, "spin_orbit_coupling_included": true, "bare_ionisation_energy_eV": 4.54, "bare_electron_affinity_eV": 4.24}, "film": {"formula": "Sc2Te3", "space_group": "Fddd", "lattice_lengths_A": [8.261, 11.688, 24.725], "face": "(001)", "cells_in_the_ending": 1, "outer_planes_before_relaxing": "ScTe₂, Sc₂Te₂ at 2.1 Å", "on_the_relaxed_bare_face": "each element's outermost atom lies at a depth of 0.0 Å for Te and 0.5 Å for Sc", "note": "The lattice lengths are the unstrained crystal's, and the bare levels the strained film's.", "hse06_gap_eV": 0.27, "r2scan_rvv10_gap_without_spin_orbit_coupling_eV": 0.25, "spin_orbit_coupling_included": true, "bare_ionisation_energy_eV": 4.72, "bare_electron_affinity_eV": 4.45}, "fit": "1 cell of Sc₂Te₃(001) on 2 of PbS(110), with [1-10] along [1-1-2], in 50.0 Å² and 84 atoms; the film is strained by +1.8% and +1.7% in the plane and −0.7% along its normal", "values": {"valence_offset_eV": null, "conduction_offset_eV": null, "work_of_separation_J_per_m2": 1.06, "shortest_distance_across_A": 2.57, "interface_dipole_eV": null, "alignment": null}, "standard_errors": {}, "definitions": {"valence_offset_eV": "The film's valence edge less the substrate's.", "conduction_offset_eV": "The film's conduction edge less the substrate's.", "work_of_separation_J_per_m2": "The energy to part the interface into two relaxed slabs, with the film still strained.", "shortest_distance_across_A": "The shortest distance between an atom of the substrate and one of the film.", "interface_dipole_eV": "How far joining raises the film's levels against the substrate's, from where a common vacuum level puts them."}, "search": ["the learned potential PET-MAD, with D3's dispersion, relaxed 32 placings, and has a work of separation of 1.03 J/m² for this one", "PbS ends, before relaxing and in one cell of its face, in PbS, PbS at 2.1 Å", "Sc₂Te₃ ends, before relaxing and in one cell of its face, in ScTe₂, Sc₂Te₂ at 2.1 Å"], "other_endings": [], "bonding": "shortest distance across 2.57 Å (Sc–S, the film's atom first); contacts within 1.17 times their covalent radii and 0.7 Å of both atoms' shortest: Sc–S 4.0 per nm² at 2.57 Å, Te–Pb 8.0 per nm² at 3.16–3.18 Å", "structure": {"cell_A": [[4.203, 5.944, 0.0], [-4.203, 5.944, 0.0], [0.0, 0.0, 60.48]], "symbols": "Pb S Pb S Pb S Pb S Pb S Pb S Pb S Pb S Pb S Pb S Pb S Pb S Pb S Pb S Pb S Pb S Pb S Pb S Pb S Pb S Pb S Pb S Te Te Sc Sc Te Te Sc Sc Te Te Te Te Sc Sc Te Te Sc Sc Te Te Te Te Sc Sc Te Te Sc Sc Te Te Te Te Sc Sc Te Te Sc Sc Te Te", "substrate_atoms": 44, "positions_from_the_learned_potential_A": [[0.0, 0.22, 7.41], [-0.0, 2.88, 7.48], [2.1, 3.02, 9.33], [-2.1, 5.98, 9.26], [-0.0, 0.08, 11.63], [0.0, 2.87, 11.66], [2.1, 2.97, 13.65], [-2.1, 5.94, 13.65], [0.0, 0.0, 15.75], [0.0, 2.97, 15.75], [-2.1, 8.92, 17.85], [-2.1, 5.94, 17.85], [0.0, 0.0, 19.96], [0.0, 2.97, 19.96], [2.1, 2.97, 22.06], [-2.1, 5.94, 22.06], [4.2, 5.95, 24.14], [0.1, 2.97, 24.19], [2.1, 2.97, 26.26], [-2.11, 5.98, 26.24], [-0.01, 0.03, 28.28], [-0.25, 2.92, 28.51], [0.0, 6.17, 7.41], [-0.0, 8.83, 7.48], [-2.1, 3.02, 9.33], [2.1, 5.98, 9.26], [-0.0, 6.03, 11.63], [0.0, 8.81, 11.66], [-2.1, 2.97, 13.65], [2.1, 5.94, 13.65], [0.0, 5.94, 15.75], [0.0, 8.92, 15.75], [-2.1, 2.97, 17.85], [2.1, 5.94, 17.85], [0.0, 5.94, 19.96], [0.0, 8.92, 19.96], [-2.1, 2.97, 22.06], [2.1, 5.94, 22.06], [-0.0, 5.95, 24.14], [-0.1, 8.91, 24.19], [2.1, 8.91, 26.42], [2.1, 5.94, 26.24], [-0.0, 5.97, 28.28], [0.25, 8.86, 28.51], [0.01, 8.67, 53.07], [-0.02, 3.12, 53.07], [-0.0, 5.9, 52.54], [2.1, 8.87, 51.05], [-2.2, 5.88, 50.85], [2.2, 5.91, 50.85], [-2.11, 8.87, 51.06], [-0.0, 5.89, 48.87], [0.02, 2.97, 48.95], [-0.03, 8.82, 48.95], [2.07, 5.87, 46.87], [-2.09, 5.91, 46.87], [-2.11, 8.86, 46.85], [-0.01, 5.89, 44.83], [0.0, 8.87, 44.84], [-0.0, 2.92, 44.84], [-0.0, 11.84, 44.84], [-2.1, 8.86, 42.82], [-2.13, 5.92, 42.8], [2.12, 5.87, 42.8], [0.01, 2.9, 40.73], [-0.03, 8.89, 40.73], [-0.0, 11.84, 40.71], [-2.11, 8.86, 38.69], [2.1, 5.89, 38.7], [-2.1, 5.9, 38.69], [2.09, 8.86, 38.7], [-0.0, 11.84, 36.68], [0.01, 8.89, 36.66], [-0.03, 2.9, 36.66], [-2.11, 5.87, 34.65], [2.1, 5.92, 34.65], [2.1, 8.86, 34.55], [-0.0, 11.86, 32.66], [-0.04, 2.93, 32.51], [0.04, 8.86, 32.51], [-0.0, 5.92, 32.68], [2.1, 8.85, 30.3], [2.09, 5.88, 30.64], [-2.1, 5.86, 30.64]], "relaxed_positions_A": [[0.0, 0.22, 7.41], [-0.0, 2.88, 7.48], [2.1, 3.02, 9.33], [-2.1, 5.98, 9.26], [-0.0, 0.08, 11.63], [0.0, 2.87, 11.66], [2.1, 2.97, 13.65], [-2.1, 5.94, 13.65], [0.0, 0.0, 15.75], [0.0, 2.97, 15.75], [-2.1, 8.92, 17.85], [-2.1, 5.94, 17.85], [0.0, 0.0, 19.96], [0.0, 2.97, 19.96], [2.1, 2.97, 22.06], [-2.1, 5.94, 22.06], [4.2, 5.95, 24.13], [0.09, 2.97, 24.18], [2.1, 2.97, 26.26], [-2.11, 5.96, 26.23], [-0.0, 0.01, 28.25], [-0.25, 2.93, 28.49], [0.0, 6.17, 7.41], [-0.0, 8.83, 7.48], [-2.1, 3.02, 9.33], [2.1, 5.98, 9.26], [-0.0, 6.03, 11.63], [0.0, 8.81, 11.66], [-2.1, 2.97, 13.65], [2.1, 5.94, 13.65], [0.0, 5.94, 15.75], [0.0, 8.92, 15.75], [-2.1, 2.97, 17.85], [2.1, 5.94, 17.85], [0.0, 5.94, 19.96], [0.0, 8.92, 19.96], [-2.1, 2.97, 22.06], [2.1, 5.94, 22.06], [-0.0, 5.95, 24.13], [-0.09, 8.91, 24.18], [2.1, 8.91, 26.39], [2.1, 5.91, 26.22], [-0.0, 5.95, 28.25], [0.25, 8.88, 28.49], [0.01, 8.68, 53.08], [-0.01, 3.13, 53.07], [-0.0, 5.9, 52.54], [2.1, 8.87, 51.05], [-2.2, 5.88, 50.85], [2.2, 5.91, 50.85], [-2.1, 8.87, 51.06], [-0.0, 5.9, 48.88], [0.02, 2.97, 48.96], [-0.03, 8.83, 48.95], [2.07, 5.88, 46.88], [-2.08, 5.92, 46.88], [-2.1, 8.87, 46.86], [-0.01, 5.89, 44.84], [0.0, 8.87, 44.84], [-0.0, 2.92, 44.84], [-0.0, 11.84, 44.85], [-2.1, 8.87, 42.82], [-2.13, 5.93, 42.8], [2.12, 5.87, 42.81], [0.01, 2.9, 40.74], [-0.03, 8.9, 40.74], [-0.0, 11.84, 40.72], [-2.1, 8.87, 38.7], [2.1, 5.89, 38.7], [-2.1, 5.9, 38.7], [2.1, 8.87, 38.7], [-0.0, 11.84, 36.68], [0.02, 8.89, 36.67], [-0.03, 2.91, 36.67], [-2.11, 5.87, 34.63], [2.1, 5.93, 34.63], [2.1, 8.87, 34.54], [-0.0, 11.85, 32.64], [-0.04, 2.94, 32.51], [0.04, 8.86, 32.51], [-0.0, 5.91, 32.65], [2.1, 8.87, 30.28], [2.09, 5.9, 30.62], [-2.1, 5.88, 30.62]], "largest_force_eV_per_A": 0.027}, "notes_on_the_results": {"warnings": ["Spin–orbit coupling may close or invert PbS's gap, so its edges may be out by a few tenths of an eV.", "Spin–orbit coupling may close or invert Sc₂Te₃'s gap, so its edges may be out by a few tenths of an eV.", "The comparison with measurements had no search of the whole zone, and took every spin–orbit shift from r²SCAN, so it doesn't test how the edges of PbS and Sc₂Te₃ are found here."], "why_null": "Values of valence_offset_eV, conduction_offset_eV, interface_dipole_eV and alignment that aren't known to be sound are left out."}, "run_times": ["structure search with the learned potential PET-MAD and D3 (84 atoms): 120 s on 16 vCPUs (AMD EPYC).", "r²SCAN+rVV10 potentials and edges of a bulk crystal in our DFT code, 2 runs (2 to 20 atoms): 5 to 26 s each on 16 vCPUs (AMD EPYC, Intel Xeon).", "HSE06 band edges of a bulk crystal in our DFT code (2 atoms): 8 s on 16 vCPUs (AMD EPYC).", "HSE06 band edges of a bulk crystal in our DFT code (20 atoms): 36 s on 60 vCPUs (AMD EPYC).", "r²SCAN+rVV10 relaxation of a slab in our DFT code, 3 runs (40 to 84 atoms): 52 to 147 s each on 16 vCPUs (Intel Xeon).", "r²SCAN+rVV10 single point of a slab in our DFT code, 3 runs (40 to 84 atoms): 35 to 162 s each on 16 vCPUs (Intel Xeon).", "HSE06 band edges of PbS, at listed points and over the zone, in our DFT code (2 atoms): 9 s on 16 vCPUs (AMD EPYC).", "HSE06 band edges of PbS over the zone, without and with spin–orbit coupling, each started from r²SCAN, in our DFT code (2 atoms): 54 s on 16 vCPUs (Intel Xeon).", "HSE06 band edges of Sc₂Te₃, at listed points and over the zone, in our DFT code (20 atoms): 26 s on 16 vCPUs (AMD EPYC).", "HSE06 band edges of Sc₂Te₃ over the zone, without and with spin–orbit coupling, each started from r²SCAN, in our DFT code (20 atoms): 594 s on 16 vCPUs (Intel Xeon)."]}